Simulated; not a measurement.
{"formula": "CmP3O9·3H2O", "space_group": "P-6", "property": "magnetic ground state among collinear orders", "method": {"name": "r²SCAN", "program": "dft", "known_error": "On compounds of Ce, Yb and the actinides in our tests, it told rightly whether a magnet has a net moment or is an antiferromagnet in 29 of 41, and gave moments to 30 of 43 that have no magnetic order."}, "notes": ["The moments are spins alone, and a site's is that within a sphere whose radius is about 0.4 of its atom's shortest bond.", "The values with spin–orbit coupling rest on a further run, with no atom moved and the spins started along c. All the others leave it out.", "Nearly all the compounds of Cm from which the hull is built are copies of like elements' compounds, so a missing competing phase is likelier than usual.", "The gap in r²SCAN is typically 20 to 30% too narrow, by our tests.", "With spin–orbit coupling a gap in r²SCAN is usually too narrow, so it needn't be nearer the real one than the gap without."], "caution": "Some of these results are doubtful; see the notes after them.", "structure": {"cell": {"a": 6.646, "c": 6.091}, "sites": [["Cm", "1a", 0, 0, 0], ["H", "6l", 0.0397, 0.4899, 0.1252], ["P", "3k", 0.3841, 0.2766, 0.5], ["O", "3j", 0.0317, 0.3965, 0], ["O", "3k", 0.4764, 0.0958, 0.5], ["O", "6l", 0.2644, 0.2588, 0.2888]], "relaxed_in": "r²SCAN", "starting_structure": "a guess, made by putting other elements into another crystal's structure, with its cell estimated from like compounds, by learned potentials and a fit to DFT's volumes"}, "values": {"magnetic_order": "ferromagnetic", "kind_of_order_is_decided_in_this_method": false, "net_moment_μB_per_formula_unit": 7.0, "magnetisation_T": 0.35, "site_moments_μB": {"Cm": 6.58}, "with_spin_orbit": {"sizes_of_spin_moments_μB": {"Cm": 6.4}, "net_spin_moment_μB_per_formula_unit": 6.84}, "without_it_on_the_same_k_points": {"sizes_of_spin_moments_μB": {"Cm": 6.58}, "net_spin_moment_μB_per_formula_unit": 7.0}, "list_of_orders": [{"order": "spins opposed in all of the Cm–Cm pairs at 6.09 Å and 2/3 at 6.65 Å", "energy_meV_per_magnetic_atom": -0.3}, {"order": "spins opposed in all of the Cm–Cm pairs at 6.09 Å and none at 6.65 Å", "energy_meV_per_magnetic_atom": -0.2}, {"order": "spins opposed in none of the Cm–Cm pairs at 6.09 Å and 2/3 at 6.65 Å", "energy_meV_per_magnetic_atom": -0.1}, {"order": "parallel spins", "energy_meV_per_magnetic_atom": 0}]}, "ground_state": {"method": "r²SCAN", "program": "dft", "energy_above_hull_meV_per_atom": 34}, "notes_on_the_results": {"notes": ["By their coarse meshes of k-points, the list's energies can be several meV off.", "The lowest orders that were compared lie within 1 meV per magnetic atom of each other, so in this method the crystal would order only below about 10 K, if at all, unless other pairs of spins couple more strongly.", "The magnetic order is undecided, since the lowest states are too close to rank with confidence. One of them has opposed spins and no net moment, and the values are for another.", "No state is clearly lower than this one, of those found from four collinear starts. The list's distances and energies, per Cm, are from rougher runs with fewer k-points, on the structure relaxed from parallel spins. With the full k-points, and relaxed only where that promised a gain, the best other state lies 0.2 meV per Cm lower. That is so slight that parallel spins are shown by convention. The gap depends on the order: in r²SCAN and on the same k-points, another state, with opposed spins and no net moment, has a gap that is 0.07 eV wider."]}}